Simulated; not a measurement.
{"formula": "Sr3Si4P6", "space_group": "P2_1/m", "property": "elastic stiffness", "method": {"name": "r²SCAN, from the stresses under small strains with the atoms relaxed, at 0 K", "program": "dft", "known_error": "In our tests of r²SCAN on semiconductors and insulators without moments, the bulk modulus was typically 6% from the measured one (167 crystals), and the shear modulus 4%, mostly too high (57)."}, "caution": "Some of these results are doubtful; see the notes after them.", "structure": {"cell": {"a": 7.423, "b": 7.205, "c": 11.153, "beta": 99.62}, "sites": [["Sr", "2e", 0.0025, 0.25, 0.0119], ["Sr", "2e", 0.4143, 0.25, 0.6546], ["Sr", "2e", 0.9087, 0.25, 0.6413], ["Si", "2e", 0.3217, 0.25, 0.3054], ["Si", "2e", 0.8312, 0.25, 0.3061], ["Si", "4f", 0.4765, 0.5773, 0.9067], ["P", "2e", 0.1083, 0.25, 0.428], ["P", "2e", 0.6049, 0.25, 0.4237], ["P", "4f", 0.1957, 0.0011, 0.8151], ["P", "4f", 0.2879, 0.5009, 0.1842]], "relaxed_in": "r²SCAN", "starting_structure": "a guess, made by putting other elements into another crystal's structure, and relaxing or resizing it with learned potentials"}, "values": {"bulk_modulus_GPa": null, "shear_modulus_GPa": null, "young_modulus_GPa": null, "poisson_ratio": null, "elastically_stable": null, "elastic_constants_GPa": null, "density_g_per_cm3": 3.17}, "ground_state": {"method": "r²SCAN", "program": "dft", "energy_above_hull_meV_per_atom": 3, "magnetic_order": "none"}, "notes_on_the_results": {"notes": ["A strain of about 1% moves atoms by up to 0.20 Å, too far for the stresses to be taken as linear in it, so there are no reliable elastic constants. The crystal is very soft along that motion, or unstable. Atoms of the site Sr3, counting that element's sites in the structure's order, move furthest, one of them roughly along b, under the strain ε₂ = +1%, ε₄ = −1.5% (x along a and y in the plane of a and b).", "A linear fit to the stresses all the same gives, in GPa, C₁₁ = 152, C₁₂ = 18.6, C₁₃ = 37.9, C₂₂ = 84.0, C₂₃ = 31.0, C₃₃ = 121, C₄₄ = 16.0, C₅₅ = 44.6, C₆₆ = 21.6, C₁₅ = −1.7, C₂₅ = 2.3, C₃₅ = −0.3, C₄₆ = 0.4 (atoms relaxed under strains of about 1%, x along a and y in the plane of a and b). Hill's mean of those gives a bulk modulus of 57.1 GPa and a shear modulus of 31.1 GPa. These numbers may be far off, and don't count as results.", "The remaining notes are on the crystal's structure and ground state.", "At its size, the gap in r²SCAN is typically 20 to 40% too narrow, by our tests, and can be under half the real one."]}, "run_times": {"this_property": ["r²SCAN relaxation in a fixed cell for the elastic constants, 8 runs (26 atoms, 90 k-points): from 38 s (5 steps) to 3.1 min (9 steps) on 16 vCPUs (AMD EPYC), summing to 11 min."]}}